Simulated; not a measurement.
{"material": "I4/mmm HfH₂(112) on Pm-3m RbHgF₃(100)", "family": "metals on semiconductors and insulators", "design": {"substrate": "RbHgF3", "film": "HfH2", "fit": 1}, "method": "One abrupt interface between two stoichiometric slabs in vacuum, at 0 K, with the film strained to the substrate. Indices are on the axes of each space group's standard setting. Each crystal was relaxed beforehand in r²SCAN+rVV10 in VASP. The learned potential PET-MAD ranked its faces and endings, and with D3 chose the arrangement, and but for magnetic metals and some other magnets set the film's thinning and inner displacements and each slab's far face, which DFT holds as they are. r²SCAN+rVV10 in our DFT code (PAW, 480 eV, dipole correction) relaxed up to 6 Å on each side of the interface, and the same atoms of each slab alone, for up to three pairs of endings. The values are those of the pair with the highest work of separation less the cost of its two cuts, which is the potential's less what the bare slabs gain in DFT. Band edges are those of the unstrained bulk crystals in HSE06, plus any spin–orbit shift from r²SCAN in VASP, lined up by the atoms' potentials in each slab's middle, and followed to the interface along any field there.", "check_against_measurements": {"summary": "The barriers were compared with published measurements on 249 pairs, whatever face was measured and with a pair's two barriers related by its measured gap, and were 0.45 eV off for electrons and 0.53 for holes (root mean square), with the largest misses on wide gaps. Their differences between two substrates under one metal beat predicting none, though for electrons only narrowly without the gaps of over 5 eV, but those between two metals on one substrate didn't: they were 0.44 eV off against 0.38, though 70% of those measured at 0.2 eV or more had the right sign. The works were compared with those of 62 pairs, mostly from liquid drops on ceramics or glass and then raised by 28% (the median by which the solid metals' calculated surface energies exceed their liquids' measured surface tensions), and were 0.76 J/m² too high on average, most of all on nitrides, SiC and diamond, and their differences were worse than predicting none (1.04 against 0.54 J/m²). The dipole is unchecked. Where two metals' barriers were calculated to differ by 0.65 eV or more, the measured difference was typically a third of that, so a ranking of metals is the calculation's, and may not hold in real contacts. The 25 electron barriers that were calculated at 0.6 eV or less, with 1.5 eV or more for holes, were 0.5 eV too low on average. About a fifth of the library was added after this comparison: most of its magnets, ordered alloys and semimetals, every crystal of over 24 atoms, and those with Pr, Nd or a noble gas. Eleven electron barriers with those metals, seven of them Cr's, were then 0.77 eV off, or 0.43 without Cr on BN, which was 2.2 eV too low. Three more were stopped unfinished.", "properties": {"electron barrier": {"bar": "missed, with an error in a change of substrate of 0.63 eV, against a bar of 0.40 and 1.31 for predicting no change", "least_change_taken_as_resolved": "0.65 eV"}, "hole barrier": {"bar": "missed, with an error in a change of substrate of 0.80 eV, against a bar of 0.40 and 1.71 for predicting no change", "least_change_taken_as_resolved": "0.8 eV"}}, "failed": {"a barrier's change between two metals on one substrate": "an error of 0.44 eV, against a bar of 0.40 and 0.38 for predicting no change", "work of separation": "an error in a change of 1.04 J/m², against a bar of 0.45 and 0.54 for predicting no change"}}, "known_limit": "Against measurements of liquid metals on crystals with a gap, this method's works of separation did worse than predicting no change. They are those of ideal, clean faces, and can be many times the measured ones, above all on diamond, SiC and nitrides.", "warnings": ["Nothing tests how far the two crystals would react in time, or whether this interface could be grown. Other faces, endings or oxygen contents can give very different values."], "caution": "Some of these results are doubtful; see the notes after them.", "substrate": {"formula": "RbHgF3", "space_group": "Pm-3m", "lattice_lengths_A": [4.53, 4.53, 4.53], "face": "(100)", "cells_in_the_ending": 1, "outer_planes_before_relaxing": "HgF₂, RbF at 2.3 Å", "on_the_relaxed_bare_face": "each element's outermost atom lies at a depth of 0.0 Å for F, 0.1 Å for Hg and 2.5 Å for Rb", "hse06_gap_eV": 2.22, "r2scan_rvv10_gap_without_spin_orbit_coupling_eV": 1.08, "spin_orbit_coupling_included": true, "bare_ionisation_energy_eV": 6.86, "bare_electron_affinity_eV": 4.64}, "film": {"formula": "HfH2", "space_group": "I4/mmm", "lattice_lengths_A": [3.45, 3.45, 4.309], "face": "(112)", "cells_in_the_ending": 1, "outer_planes_before_relaxing": "HfH₂, HfH₂ at 1.6 Å", "on_the_relaxed_bare_face": "each element's outermost atom lies at a depth of 0.0 Å for H and 0.3 Å for Hf", "note": "The lattice lengths are the unstrained crystal's, and the bare levels the strained film's.", "bare_work_function_eV": 3.37}, "fit": "4 cells of HfH₂(112) on 3 of RbHgF₃(100), with [11-1] along [011], in 61.5 Å² and 159 atoms; the film is strained by −1.5% and −1.6% in the plane and +2.2% along its normal", "values": {"electron_barrier_eV": -0.04, "hole_barrier_eV": 2.26, "work_of_separation_J_per_m2": 3.85, "shortest_distance_across_A": 1.95, "interface_dipole_eV": -1.23}, "standard_errors": {"electron_barrier_eV": 0.2, "hole_barrier_eV": 0.2, "interface_dipole_eV": 0.2}, "definitions": {"electron_barrier_eV": "The substrate's conduction edge less the Fermi level.", "hole_barrier_eV": "The Fermi level less the substrate's valence edge.", "work_of_separation_J_per_m2": "The energy to part the interface into two relaxed slabs, with the film still strained.", "shortest_distance_across_A": "The shortest distance between an atom of the substrate and one of the film.", "interface_dipole_eV": "How far joining raises the film's levels against the substrate's, from where a common vacuum level puts them.", "standard_errors": "Rough allowances for tied endings, a field in a slab, charge in r²SCAN's bands or a semimetal's gap on the k-mesh. They aren't statistical, and leave out the method's own error."}, "search": ["the learned potential PET-MAD, with D3's dispersion, relaxed 32 placings of 2 pairs of endings, and has a work of separation of 3.96 J/m² for this one", "RbHgF₃ ends, before relaxing and in one cell of its face, in HgF₂, RbF at 2.3 Å", "HfH₂ ends, before relaxing and in one cell of its face, in HfH₂, HfH₂ at 1.6 Å"], "other_endings": [], "bonding": "shortest distance across 1.95 Å (Hf–F, the film's atom first); contacts within 1.17 times their covalent radii and 0.7 Å of both atoms' shortest: Hf–F 9.7 per nm² at 1.95–2.10 Å", "structure": {"cell_A": [[4.53, 4.53, 0.0], [-9.059, 4.53, 0.0], [0.0, 0.0, 46.08]], "symbols": "Rb F Hg F F Rb F Hg F F Rb F Hg F F Rb F Hg F F Rb F Hg F F Rb F Hg F F Rb F Hg F F Rb F Hg F F Rb F Hg F F Rb F Hg F F Rb F Hg F F Rb F Hg F F Rb F Hg F F Rb F Hg F F Rb F Hg F F Hf H H Hf H H Hf H H Hf H H Hf H H Hf H H Hf H H Hf H H Hf H H Hf H H Hf H H Hf H H Hf H H Hf H H Hf H H Hf H H Hf H H Hf H H Hf H H Hf H H Hf H H Hf H H Hf H H Hf H H Hf H H Hf H H Hf H H Hf H H", "substrate_atoms": 75, "positions_from_the_learned_potential_A": [[-4.54, 4.52, 7.13], [-2.28, 6.8, 6.7], [-2.27, 6.79, 8.92], [-4.54, 6.78, 9.04], [-2.29, 4.53, 9.04], [-4.54, 4.52, 11.29], [-2.26, 6.8, 11.19], [-2.26, 6.79, 13.45], [-4.53, 6.79, 13.45], [-2.26, 4.53, 13.45], [-4.53, 4.53, 15.72], [-2.26, 6.79, 15.72], [-2.26, 6.79, 17.98], [-4.53, 6.79, 17.98], [-2.26, 4.53, 17.98], [-4.53, 4.53, 20.25], [-2.26, 6.79, 20.25], [-2.26, 6.79, 22.51], [-4.53, 6.79, 22.51], [-2.26, 4.53, 22.51], [-4.52, 4.62, 24.76], [-2.56, 6.7, 24.85], [-1.81, 6.58, 26.99], [-4.79, 5.88, 27.7], [-3.06, 3.83, 27.47], [4.52, 4.52, 7.13], [2.25, 2.27, 6.7], [2.26, 2.26, 8.92], [-0.01, 2.25, 9.04], [-6.82, 4.53, 9.04], [-4.54, 9.05, 11.29], [2.26, 2.27, 11.19], [2.26, 2.26, 13.45], [-0.0, 2.26, 13.45], [-6.79, 4.53, 13.45], [0.0, 0.0, 15.72], [2.26, 2.26, 15.72], [2.26, 2.26, 17.98], [-0.0, 2.26, 17.98], [-6.79, 4.53, 17.98], [0.0, 0.0, 20.25], [2.26, 2.26, 20.25], [2.26, 2.26, 22.51], [-0.0, 2.26, 22.51], [-6.79, 4.53, 22.51], [-4.4, 8.9, 24.39], [-6.92, 6.29, 24.77], [1.65, 2.72, 26.82], [-4.94, 8.33, 27.5], [-7.16, 4.45, 27.24], [-0.01, 4.52, 7.13], [-2.28, 2.27, 6.7], [-2.27, 2.26, 8.92], [-0.01, 6.78, 9.04], [2.24, 4.53, 9.04], [-0.01, 4.52, 11.29], [-2.26, 2.27, 11.19], [-2.26, 2.26, 13.45], [-0.0, 6.79, 13.45], [2.26, 4.53, 13.45], [-0.0, 4.53, 15.72], [-2.26, 2.26, 15.72], [-2.26, 2.26, 17.98], [-0.0, 6.79, 17.98], [2.26, 4.53, 17.98], [-0.0, 4.53, 20.25], [-2.26, 2.26, 20.25], [-2.26, 2.26, 22.51], [-0.0, 6.79, 22.51], [2.26, 4.53, 22.51], [-0.07, 4.62, 24.32], [-2.12, 2.75, 24.89], [-1.26, 1.92, 26.83], [0.66, 5.28, 27.57], [2.27, 4.5, 25.61], [-0.81, 5.4, 39.01], [-1.06, 3.43, 39.38], [0.63, 1.75, 39.37], [-0.08, 2.73, 37.65], [1.88, 3.02, 37.52], [0.21, 4.69, 37.52], [-0.53, 5.68, 35.89], [-0.77, 3.67, 35.93], [0.86, 2.04, 35.94], [0.16, 2.97, 34.28], [2.16, 3.24, 34.28], [0.43, 4.97, 34.28], [-0.31, 5.89, 32.62], [-0.58, 3.89, 32.63], [1.1, 2.24, 32.61], [0.36, 3.13, 30.94], [2.36, 3.38, 30.93], [0.6, 5.12, 30.95], [-0.2, 5.93, 29.2], [-0.53, 3.93, 29.32], [1.32, 2.39, 29.39], [-6.47, 6.53, 39.01], [-6.72, 4.56, 39.38], [-5.04, 2.88, 39.37], [-5.74, 3.86, 37.65], [-3.78, 4.15, 37.52], [-5.45, 5.82, 37.52], [-6.19, 6.81, 35.89], [-6.44, 4.8, 35.93], [-4.8, 3.17, 35.94], [-5.5, 4.1, 34.28], [-3.5, 4.37, 34.28], [-5.23, 6.1, 34.28], [-5.97, 7.05, 32.6], [-6.23, 5.05, 32.63], [-4.57, 3.36, 32.63], [-5.37, 4.27, 30.96], [-3.36, 4.54, 30.99], [-5.08, 6.28, 30.89], [-5.66, 7.02, 29.02], [-6.39, 5.18, 29.44], [-4.56, 3.43, 29.35], [-3.07, 3.13, 39.01], [1.2, 5.69, 39.38], [2.89, 4.02, 39.37], [2.18, 4.99, 37.65], [-0.38, 0.76, 37.52], [-2.05, 2.43, 37.52], [-2.79, 3.42, 35.89], [1.49, 5.94, 35.93], [3.13, 4.3, 35.94], [2.43, 5.24, 34.28], [-0.1, 0.97, 34.28], [-1.83, 2.71, 34.28], [-2.57, 3.63, 32.65], [-2.85, 1.64, 32.63], [3.37, 4.5, 32.63], [2.63, 5.39, 30.96], [0.11, 1.12, 30.84], [-1.65, 2.86, 31.0], [-2.53, 3.73, 29.35], [-2.74, 1.75, 29.39], [3.44, 4.56, 29.41], [-4.2, 8.79, 39.01], [-4.46, 6.83, 39.38], [-2.77, 5.15, 39.37], [-3.48, 6.13, 37.65], [-1.52, 6.42, 37.52], [-3.18, 8.09, 37.52], [-8.45, 4.55, 35.89], [-4.17, 7.07, 35.93], [-2.54, 5.43, 35.94], [-3.23, 6.37, 34.28], [-1.24, 6.64, 34.28], [-7.5, 3.84, 34.28], [-8.22, 4.78, 32.6], [-3.98, 7.31, 32.64], [-2.31, 5.62, 32.64], [-3.08, 6.58, 30.97], [-1.09, 6.8, 30.97], [-7.33, 4.0, 30.99], [-8.32, 5.16, 28.66], [-3.79, 7.63, 29.42], [-2.23, 5.72, 29.38]], "relaxed_positions_A": [[-4.54, 4.52, 7.13], [-2.28, 6.8, 6.7], [-2.27, 6.79, 8.92], [-4.54, 6.78, 9.04], [-2.29, 4.53, 9.04], [-4.54, 4.52, 11.29], [-2.26, 6.8, 11.19], [-2.26, 6.79, 13.45], [-4.53, 6.79, 13.45], [-2.26, 4.53, 13.45], [-4.53, 4.53, 15.72], [-2.26, 6.79, 15.72], [-2.26, 6.79, 17.98], [-4.53, 6.79, 17.98], [-2.26, 4.53, 17.98], [-4.53, 4.53, 20.25], [-2.26, 6.79, 20.25], [-2.26, 6.79, 22.51], [-4.53, 6.79, 22.51], [-2.26, 4.53, 22.51], [-4.53, 4.59, 24.8], [-2.55, 6.68, 24.79], [-1.81, 6.45, 26.96], [-4.8, 5.89, 27.65], [-3.02, 3.68, 27.51], [4.52, 4.52, 7.13], [2.25, 2.27, 6.7], [2.26, 2.26, 8.92], [-0.01, 2.25, 9.04], [-6.82, 4.53, 9.04], [-4.54, 9.05, 11.29], [2.26, 2.27, 11.19], [2.26, 2.26, 13.45], [0.0, 2.26, 13.45], [-6.79, 4.53, 13.45], [0.0, 0.0, 15.72], [2.26, 2.26, 15.72], [2.26, 2.26, 17.98], [0.0, 2.26, 17.98], [-6.79, 4.53, 17.98], [0.0, 0.0, 20.25], [2.26, 2.26, 20.25], [2.26, 2.26, 22.51], [0.0, 2.26, 22.51], [-6.79, 4.53, 22.51], [-4.37, 8.86, 24.42], [-6.85, 6.24, 24.7], [1.63, 2.69, 26.79], [-5.01, 8.32, 27.52], [-7.21, 4.35, 27.16], [-0.01, 4.52, 7.13], [-2.28, 2.27, 6.7], [-2.27, 2.26, 8.92], [-0.01, 6.78, 9.04], [2.24, 4.53, 9.04], [-0.01, 4.52, 11.29], [-2.26, 2.27, 11.19], [-2.26, 2.26, 13.45], [0.0, 6.79, 13.45], [2.26, 4.53, 13.45], [0.0, 4.53, 15.72], [-2.26, 2.26, 15.72], [-2.26, 2.26, 17.98], [0.0, 6.79, 17.98], [2.26, 4.53, 17.98], [0.0, 4.53, 20.25], [-2.26, 2.26, 20.25], [-2.26, 2.26, 22.51], [0.0, 6.79, 22.51], [2.26, 4.53, 22.51], [-0.09, 4.63, 24.33], [-2.2, 2.74, 24.81], [-1.22, 1.88, 26.76], [0.77, 5.36, 27.62], [2.25, 4.43, 25.55], [-0.79, 5.46, 39.06], [-1.04, 3.49, 39.43], [0.64, 1.81, 39.42], [-0.06, 2.79, 37.7], [1.9, 3.08, 37.58], [0.23, 4.75, 37.57], [-0.51, 5.74, 35.94], [-0.76, 3.73, 35.99], [0.88, 2.1, 35.99], [0.18, 3.03, 34.33], [2.18, 3.3, 34.33], [0.45, 5.03, 34.34], [-0.29, 5.95, 32.65], [-0.55, 3.94, 32.67], [1.11, 2.3, 32.65], [0.38, 3.14, 30.94], [2.36, 3.41, 30.95], [0.6, 5.15, 30.98], [-0.19, 5.94, 29.22], [-0.54, 3.95, 29.32], [1.29, 2.37, 29.41], [-6.45, 6.59, 39.06], [-6.7, 4.62, 39.43], [-5.02, 2.94, 39.42], [-5.72, 3.92, 37.7], [-3.76, 4.21, 37.58], [-5.43, 5.88, 37.57], [-6.17, 6.87, 35.94], [-6.42, 4.86, 35.99], [-4.78, 3.23, 35.99], [-5.48, 4.16, 34.33], [-3.48, 4.43, 34.33], [-5.21, 6.16, 34.34], [-5.94, 7.1, 32.64], [-6.21, 5.09, 32.66], [-4.57, 3.43, 32.66], [-5.39, 4.3, 30.94], [-3.37, 4.56, 31.05], [-5.11, 6.31, 30.94], [-5.65, 7.01, 29.03], [-6.39, 5.16, 29.37], [-4.58, 3.45, 29.34], [-3.05, 3.19, 39.06], [1.22, 5.75, 39.43], [2.91, 4.07, 39.42], [2.2, 5.05, 37.7], [-0.37, 0.82, 37.58], [-2.03, 2.48, 37.57], [-2.77, 3.48, 35.94], [1.51, 5.99, 35.99], [3.14, 4.36, 35.99], [2.45, 5.3, 34.33], [-0.09, 1.03, 34.33], [-1.82, 2.76, 34.34], [-2.55, 3.69, 32.7], [-2.82, 1.68, 32.67], [3.38, 4.55, 32.66], [2.64, 5.41, 30.95], [0.11, 1.14, 30.91], [-1.66, 2.89, 31.04], [-2.54, 3.76, 29.4], [-2.74, 1.79, 29.44], [3.46, 4.56, 29.43], [-4.18, 8.85, 39.06], [-4.44, 6.89, 39.43], [-2.75, 5.21, 39.42], [-3.46, 6.19, 37.7], [-1.5, 6.48, 37.58], [-3.16, 8.15, 37.57], [-8.43, 4.61, 35.94], [-4.15, 7.13, 35.99], [-2.52, 5.49, 35.99], [-3.22, 6.43, 34.33], [-1.22, 6.69, 34.33], [-7.48, 3.9, 34.34], [-8.2, 4.84, 32.65], [-3.96, 7.35, 32.67], [-2.31, 5.68, 32.67], [-3.1, 6.6, 30.97], [-1.1, 6.83, 30.98], [-7.35, 4.03, 31.04], [-8.31, 5.13, 28.57], [-3.74, 7.59, 29.37], [-2.22, 5.72, 29.44]], "largest_force_eV_per_A": 0.038}, "notes_on_the_results": {"warnings": ["The Fermi level has reached r²SCAN's own conduction band, whose carriers hold it back, so the barriers are less sure. The edges are read just behind the relaxed atoms.", "A negative barrier's size isn't reliable, since the edges were corrected after the charge had settled, and the k-mesh misses the band's extremum. It means that there is little or no barrier, and that the other is about the gap.", "The joined cell has rearranged, moving an atom of F in RbHgF₃ by 3.1 Å, and another search could end elsewhere.", "The crystals have begun to react or mix, and the values include that. These atoms have lost at least half of their shortest bonds to their own crystal, and are bonded to the other: 2 F of RbHgF₃ (from Hg to Hf).", "Alone, the slab of RbHgF₃ has rearranged, moving an atom of F by 1.8 Å. Its bare levels are that slab's, and the work is measured against it."]}, "run_times": ["structure search with the learned potential PET-MAD and D3 (159 atoms): 401 s on 16 vCPUs (AMD EPYC).", "r²SCAN+rVV10 potentials and edges of a bulk crystal in our DFT code (5 atoms): 4 s on 16 vCPUs (AMD EPYC).", "HSE06 band edges of a bulk crystal in our DFT code (5 atoms): 5 s on 16 vCPUs (AMD EPYC).", "r²SCAN+rVV10 relaxation of a slab in our DFT code, 3 runs (75 to 159 atoms): 137 to 672 s each on 16 vCPUs (Intel Xeon).", "r²SCAN+rVV10 single point of a slab in our DFT code, 3 runs (75 to 159 atoms): 193 to 440 s each on 16 vCPUs (Intel Xeon)."]}